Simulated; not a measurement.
{"series": "Local modes of C_O–N_O in polar orthorhombic HfO₂, by charge", "what_changes": "the charge", "about": "These values are gathered from the members' own records, and the series may have further members that aren't given here. A pair of members is compared in the methods that have both. The methods disagree on it if two put it in opposite orders, each by more than any stated margin, and it's otherwise too close to tell if one is within that margin. Signs are counted likewise. A percentage is null where the mean size is within the margin. Agreement between methods doesn't show that they're right.", "quantities": [{"quantity": "the harmonic wavenumber of the highest local vibrational mode of the defect's light atoms and their neighbours, in cm⁻¹", "methods_and_checks": ["Plane-wave PAW DFT in VASP, by finite displacements, in cells of 64 to 224 sites. Each method relaxes the defect itself, on one fixed lattice. A mode counts as local only outside the host's phonon bands, so a defect with none may still vibrate faster than one whose mode lies in a gap between them. Another method's value is for the mode that is highest in r²SCAN, though it may not be that method's own highest. It's r²SCAN's value times their ratio, which may be from a smaller cell or fewer k-points. A small v is a vacancy. For modes of heavier atoms, r²SCAN passed a check against 45 measured lines in semiconductors, with none in an oxide. It found no mode for one. Its harmonic values of the rest were 2.0% off on average and 9% at worst, and its changes between defects in one host were 8% off, with the right sign in 269 of the 270 that were over 3%. HSE06 was about 2% off, and PBEsol and RPBE 3 to 4% too low."], "members": [{"member": "-1", "note": "In r²SCAN it lies 2% above the host's phonon bands, but so near them that the longest longitudinal optical waves, which the cell lacks, may reach it. The light atom with the largest share is C (43%), which is nearest to N at 1.62 Å and Hf at 2.16 Å.", "r²SCAN": 800.0, "HSE06": 805.0, "PBEsol": 784.0, "RPBE": 797.0}, {"member": "0", "note": "In r²SCAN it lies 25% above the host's phonon bands. The light atom with the largest share is C (57%), which is nearest to N at 1.46 Å and Hf at 2.17 Å.", "r²SCAN": 979.0, "HSE06": 1026.0, "PBEsol": 1011.0, "RPBE": 986.0}, {"member": "+1", "note": "In r²SCAN it lies 71% above the host's phonon bands. The light atom with the largest share is C (54%), which is nearest to N at 1.33 Å and Hf at 2.18 Å.", "r²SCAN": 1344.0, "HSE06": 1402.0, "PBEsol": 1332.0, "RPBE": 1309.0}, {"member": "+3", "note": "In r²SCAN it lies 99% above the host's phonon bands. The light atom with the largest share is C (56%), which is nearest to N at 1.27 Å and O at 1.45 Å. Its form may be metastable in r²SCAN.", "r²SCAN": 1563.0, "HSE06": 1583.0, "PBEsol": 1521.0, "RPBE": 1528.0}], "agreement": {"margin": 10.0, "all methods": {"on_each_member's_sign": {"agree": 4, "disagree": 0}, "on_each_pair's_order": {"agree": 6, "disagree": 0}}, "HSE06 against r²SCAN": {"on_each_member's_sign": {"agree": 4, "disagree": 0}, "on_each_pair's_order": {"agree": 6, "disagree": 0}, "mean_difference": 32.5, "mean_absolute_difference_as_percent_of_the_mean_size": 2.8, "mean_absolute_difference_in_changes_between_members_as_percent_of_their_mean_size": 7.0}, "PBEsol against r²SCAN": {"on_each_member's_sign": {"agree": 4, "disagree": 0}, "on_each_pair's_order": {"agree": 6, "disagree": 0}, "mean_difference": -9.5, "mean_absolute_difference_as_percent_of_the_mean_size": 2.2, "mean_absolute_difference_in_changes_between_members_as_percent_of_their_mean_size": 8.5}, "RPBE against r²SCAN": {"on_each_member's_sign": {"agree": 4, "disagree": 0}, "on_each_pair's_order": {"agree": 6, "disagree": 0}, "mean_difference": -16.5, "mean_absolute_difference_as_percent_of_the_mean_size": 1.7, "mean_absolute_difference_in_changes_between_members_as_percent_of_their_mean_size": 6.0}}}]}